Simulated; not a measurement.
{"title": "Ordered monolayers of R–SO₃H (R = dodecyl) on bare rutile SnO₂(110)", "method": "Plane-wave PAW DFT in VASP 6.6.1, at 0 K with no vibrations. rev-vdW-DF2 relaxed the structures, and r²SCAN+rVV10, optB88-vdW and BEEF-vdW are single points on those. The three vdW-DFs use VASP's recommended PAW datasets at 500 eV, and r²SCAN+rVV10 harder ones at 600 eV. The single points have real-space projectors, a dipole correction and on a metal a finer mesh of k-points than the relaxations. Smearing is Gaussian, of 0.15 eV on a metal and otherwise 0.03, and energies are extrapolated to none. At each density, rigid molecules with extended chains were packed from random starts, the learned potential PET-MAD-S with D3 relaxed and varied the best of those, and DFT relaxed the lowest few. The free molecule is the lowest of up to four conformers, with its chain extended. A second search on the potential began from the lowest arrangements of the heads and their protons that it had found with ethyl tails.", "known_errors": "This kind of calculation missed our marks against measured monolayers, each of which was compared at its measured density, or else at the one with the lowest energy per molecule. For 33 layers the change of work function was off by 0.5 to 0.6 eV (69 to 87%, by the functional), mostly too negative, which is about as poor as guessing one value. Only 8 of those were measured from a clean face, and there rev-vdW-DF2 was off by 0.4 eV (56%). The tilts of 22 were off by 23° (109%), mostly too large. The thicknesses of 13 were off by 18%, and the densities of 18 by 19%, both mostly too small. The energies are unchecked. A second, harder search of 55 random layers found a packing over 0.1 eV lower for 3 of them, by up to 0.3 eV (16%). It moved their changes of work function, which depend strongly on the packing, by about 0.14 eV (12%) on average, and by up to 1.6 eV. Finer k-points moved 16 layers' energies by at most 0.02 eV (0.3% on average). The layer is a perfect crystal with at most three molecules in its cell, on a flat face. So small a cell can space the heads unevenly, which overstates a layer's crowding. A real layer has disordered chains, domains and pinholes, and may rebuild the face, as thiolates do on Cu, Ag and Au by binding adatoms. The search started from the stated form of the head, with acidic protons free to move, so another form may be lower. No barrier to forming the layer, or to its falling apart, was calculated. The energies leave out the entropy that a gas loses on binding, and any solvent, so they don't by themselves say which density forms. ", "face": {"name": "bare rutile SnO₂(110)", "made": "The slab was cut from the bulk crystal, with 4 trilayers, of which the lowest 2 are held. Its back is bare and relaxed. It keeps the lattice constants of r²SCAN+rVV10, and was relaxed again in each layer's own cell.", "caveat": "Binding on this face changes with the number of layers. On the bare slab, split water is bound about 0.1 eV (6%) more weakly than with five or six."}, "molecule": {"formula": "C₁₂H₂₆O₃S", "smiles": "OS(=O)(=O)CCCCCCCCCCCC", "R": "dodecyl"}, "equation": "R–SO₃H → RSO₃* + H*", "notation": "* marks what is on the face, and a negative energy is downhill from the clean face and the gas. The H* is on one of the face's anions. A tilt is from the face's normal, and the thickness runs from the clean face's highest atom to each molecule's highest, both other than H, and is averaged over the cell's molecules. The change of work function is that of the vacuum level over the face, against that under the slab. It leaves out band bending.", "layers": [{"molecules_per_nm²": 4.66, "area_per_molecule_Å²": 21.5, "molecules_in_the_cell": 2, "k_points": "3×3", "energy_of_the_equation_per_molecule_eV": {"rev-vdW-DF2": -3.0, "r²SCAN+rVV10": -3.32, "optB88-vdW": -3.54, "BEEF-vdW": -2.4}, "energy_per_area_in_rev-vdW-DF2_eV_per_nm²": -14.0, "change_of_work_function_eV": {"rev-vdW-DF2": -1.26, "r²SCAN+rVV10": -1.26, "optB88-vdW": -1.25, "BEEF-vdW": -1.14}, "tilt_of_each_tail_degrees": [37, 35], "thickness_Å": 14.9, "gauche_bonds_within_the_cell's_tails": 0, "each_molecule's_bonds_to_the_face_Å": ["none", "O–Sn 2.15, O–Sn 2.17"], "packings_relaxed_with_the_potential": 479, "DFT's_other_packings_above_it_eV_per_molecule": [0.02, 0.25], "notes_on_the_results": {"doubts": ["Not every molecule has a bond to the face, going by distances."]}}, {"molecules_per_nm²": 3.11, "area_per_molecule_Å²": 32.2, "molecules_in_the_cell": 2, "k_points": "2×3", "energy_of_the_equation_per_molecule_eV": {"rev-vdW-DF2": -3.55, "r²SCAN+rVV10": -3.96, "optB88-vdW": -4.1, "BEEF-vdW": -3.06}, "energy_per_area_in_rev-vdW-DF2_eV_per_nm²": -11.0, "change_of_work_function_eV": {"rev-vdW-DF2": -1.49, "r²SCAN+rVV10": -1.52, "optB88-vdW": -1.49, "BEEF-vdW": -1.42}, "tilt_of_each_tail_degrees": [60, 53], "thickness_Å": 10.3, "gauche_bonds_within_the_cell's_tails": 0, "each_molecule's_bonds_to_the_face_Å": ["O–Sn 2.11", "O–Sn 2.17, O–Sn 2.22"], "packings_relaxed_with_the_potential": 476, "DFT's_other_packings_above_it_eV_per_molecule": [0.07, 0.11]}, {"molecules_per_nm²": 2.33, "area_per_molecule_Å²": 42.9, "molecules_in_the_cell": 1, "k_points": "3×3", "energy_of_the_equation_per_molecule_eV": {"rev-vdW-DF2": -3.79, "r²SCAN+rVV10": -4.26, "optB88-vdW": -4.33, "BEEF-vdW": -3.36}, "energy_per_area_in_rev-vdW-DF2_eV_per_nm²": -8.8, "change_of_work_function_eV": {"rev-vdW-DF2": -1.22, "r²SCAN+rVV10": -1.26, "optB88-vdW": -1.22, "BEEF-vdW": -1.17}, "tilt_of_each_tail_degrees": [65], "thickness_Å": 8.4, "gauche_bonds_within_the_cell's_tails": 0, "each_molecule's_bonds_to_the_face_Å": ["O–Sn 2.15, O–Sn 2.19"], "packings_relaxed_with_the_potential": 240, "DFT's_other_packings_above_it_eV_per_molecule": [0.0, 0.01]}], "between_the_densities": {"molecules_per_nm²_with_the_lowest_energy_per_molecule": {"rev-vdW-DF2": 2.33, "r²SCAN+rVV10": 2.33, "optB88-vdW": 2.33, "BEEF-vdW": 2.33}, "one_density_is_within_0.05_eV_of_the_lowest_in_every_method": true, "energy_of_each_added_molecule_eV": {"from 2.33 to 3.11 per nm²": {"rev-vdW-DF2": -2.8, "r²SCAN+rVV10": -3.0, "optB88-vdW": -3.4, "BEEF-vdW": -2.1}, "from 3.11 to 4.66 per nm²": {"rev-vdW-DF2": -1.9, "r²SCAN+rVV10": -2.1, "optB88-vdW": -2.4, "BEEF-vdW": -1.1}}, "note": "An added molecule's energy is a small difference between two layers, which magnifies their errors several times."}, "structure_of_one_layer": {"molecules_per_nm²": 3.11, "cell_Å": [[-9.087, 1.833, 0.0], [1.224, -7.332, 0.0], [0.0, 0.0, 48.0]], "atoms_Å": ["O -4.55 0.92 1.00 held", "Sn -2.62 -1.83 2.57 held", "Sn -2.01 -5.50 2.16 held", "O -2.03 0.10 2.29 held", "O -3.22 -3.77 2.29 held", "O -4.55 0.92 3.62 held", "O -2.62 -1.83 4.56 held", "Sn -4.55 0.92 5.63 held", "Sn -3.93 -2.75 5.90 held", "O -2.76 -4.42 5.74 held", "O -1.26 -6.58 5.75 held", "O -2.62 -1.83 7.17 held", "O -4.54 0.90 7.77", "Sn -2.62 -1.84 9.26", "Sn -2.01 -5.50 9.08", "O -2.05 0.15 9.23", "O -3.18 -3.82 9.16", "O -4.56 0.94 10.43", "O 0.07 -0.04 11.33", "Sn -4.53 0.92 12.50", "Sn -3.98 -2.79 12.67", "O -2.71 -4.43 12.53", "O -1.25 -6.62 12.44", "O -2.65 -1.78 13.97", "O -0.70 -4.58 1.00 held", "Sn -0.00 -0.00 2.57 held", "Sn 0.61 -3.67 2.16 held", "O -7.27 -3.56 2.29 held", "O -0.60 -1.94 2.29 held", "O -0.70 -4.58 3.62 held", "O -0.00 0.00 4.56 held", "Sn -0.70 -4.58 5.63 held", "Sn -1.31 -0.92 5.90 held", "O -0.14 -2.59 5.74 held", "O -7.72 -2.91 5.75 held", "O -0.00 -0.00 7.17 held", "O -0.69 -4.59 7.77", "Sn 0.01 -0.00 9.26", "Sn 0.62 -3.67 9.10", "O -7.30 -3.52 9.18", "O -0.56 -1.98 9.21", "O -0.69 -4.57 10.43", "O -5.24 -3.70 11.27", "Sn -0.67 -4.64 12.49", "Sn -1.29 -0.95 12.59", "O -0.12 -2.65 12.73", "O -7.74 -2.93 12.58", "O -0.06 0.03 13.97", "O -7.17 -0.92 1.00 held", "Sn -5.24 -3.67 2.57 held", "Sn -5.86 -0.00 2.16 held", "O -4.65 -1.73 2.29 held", "O -5.84 -5.60 2.29 held", "O -7.17 -0.92 3.62 held", "O -5.24 -3.67 4.56 held", "Sn -7.17 -0.92 5.63 held", "Sn -6.56 -4.58 5.90 held", "O -6.61 1.08 5.74 held", "O -5.10 -1.08 5.75 held", "O -5.24 -3.67 7.17 held", "O -7.16 -0.92 7.78", "Sn -5.24 -3.68 9.24", "Sn -5.86 -0.01 9.10", "O -4.67 -1.68 9.19", "O -5.81 -5.66 9.16", "O -7.17 -0.91 10.47", "O -2.61 -1.90 11.33", "Sn -7.13 -0.96 12.56", "Sn -6.50 -4.58 12.70", "O -6.58 1.02 12.67", "O -5.07 -1.05 12.54", "O -5.24 -3.68 13.95", "O 0.53 -1.55 15.90", "S 1.80 -2.32 16.00", "O 2.90 -1.62 16.60", "O 2.17 -2.93 14.66", "C 1.42 -3.76 16.98", "C 2.66 -4.57 17.36", "C 2.25 -5.79 18.18", "C 3.44 -6.58 18.72", "C 2.99 -7.81 19.51", "C 4.14 -8.69 20.00", "C 3.66 -9.90 20.81", "C 4.79 -10.82 21.28", "C 4.28 -12.00 22.10", "C 5.39 -12.93 22.59", "C 4.86 -14.13 23.39", "C 5.96 -15.07 23.87", "H 0.91 -3.37 17.88", "H 0.71 -4.34 16.38", "H 3.35 -3.93 17.94", "H 3.20 -4.88 16.44", "H 1.64 -6.46 17.55", "H 1.61 -5.47 19.03", "H 4.08 -6.90 17.87", "H 4.06 -5.93 19.37", "H 2.32 -8.42 18.86", "H 2.38 -7.49 20.37", "H 4.84 -8.09 20.62", "H 4.72 -9.04 19.12", "H 2.94 -10.48 20.20", "H 3.09 -9.54 21.69", "H 5.34 -11.19 20.40", "H 5.51 -10.24 21.88", "H 3.55 -12.58 21.50", "H 3.72 -11.62 22.98", "H 5.96 -13.30 21.72", "H 6.10 -12.36 23.21", "H 4.28 -13.75 24.25", "H 4.14 -14.69 22.76", "H 6.65 -14.55 24.55", "H 5.54 -15.93 24.42", "H 6.55 -15.46 23.03", "O -0.84 -4.99 14.68", "S -2.18 -5.19 15.37", "O -3.02 -6.19 14.64", "O -2.81 -3.91 15.64", "C -1.86 -5.96 16.95", "C -1.42 -7.42 16.92", "C -1.17 -7.90 18.36", "C -0.87 -9.39 18.47", "C -0.52 -9.80 19.91", "C -0.26 -11.30 20.07", "C 0.10 -11.70 21.50", "C 0.36 -13.20 21.66", "C 0.74 -13.61 23.09", "C 1.04 -15.10 23.23", "C 1.43 -15.52 24.65", "C 1.83 -16.99 24.76", "H -1.13 -5.30 17.44", "H -2.83 -5.85 17.46", "H -0.50 -7.54 16.32", "H -2.21 -8.03 16.45", "H -2.05 -7.65 18.98", "H -0.32 -7.32 18.79", "H -1.75 -9.97 18.12", "H -0.04 -9.65 17.79", "H -1.33 -9.50 20.59", "H 0.38 -9.24 20.24", "H 0.56 -11.61 19.39", "H -1.16 -11.87 19.75", "H -0.71 -11.39 22.19", "H 1.00 -11.14 21.82", "H -0.53 -13.77 21.34", "H 1.17 -13.51 20.97", "H -0.07 -13.33 23.78", "H 1.63 -13.03 23.41", "H 0.16 -15.69 22.91", "H 1.85 -15.38 22.53", "H 2.26 -14.88 24.99", "H 0.58 -15.31 25.33", "H 2.69 -17.21 24.10", "H 2.11 -17.26 25.79", "H 1.01 -17.65 24.45", "H 0.25 -0.55 14.75", "H -2.40 -2.39 14.72"]}, "run_times": ["rev-vdW-DF2 relaxation of a molecule in VASP, with the learned potential PET-MAD-S choosing the steps, 3 runs (42 atoms): 428 to 532 s each on 32 vCPUs (AMD EPYC, Intel Xeon).", "single points of a molecule in VASP, in rev-vdW-DF2, optB88-vdW, BEEF-vdW (42 atoms): 502 s on 32 vCPUs (AMD EPYC).", "single points of a molecule in VASP, in r²SCAN+rVV10 (42 atoms): 347 s on 32 vCPUs (AMD EPYC).", "search over packings with the learned potential PET-MAD-S and D3, 12 runs (72 to 156 atoms): 644 to 1,671 s each on 32 vCPUs (AMD EPYC, Intel Xeon).", "rev-vdW-DF2 relaxation in VASP, with the learned potential PET-MAD-S choosing the steps, 11 runs (72 to 156 atoms): 683 to 2,799 s each on 32 vCPUs (AMD EPYC, Intel Xeon).", "rev-vdW-DF2 relaxation in VASP, with the learned potential PET-MAD-S choosing the steps, 4 runs (48 atoms): 742 to 917 s each on 16 vCPUs (AMD EPYC).", "single points in VASP, in rev-vdW-DF2, optB88-vdW, BEEF-vdW, 4 runs (72 to 156 atoms): 615 to 1,672 s each on 32 vCPUs (AMD EPYC, Intel Xeon).", "single points in VASP, in r²SCAN+rVV10, 5 runs (48 to 156 atoms): 900 to 4,265 s each on 32 vCPUs (AMD EPYC, Intel Xeon).", "single points in VASP, in rev-vdW-DF2, with spin, 3 runs (90 to 156 atoms): 457 to 1,123 s each on 32 vCPUs (AMD EPYC, Intel Xeon).", "single points in VASP, in rev-vdW-DF2, optB88-vdW, BEEF-vdW (48 atoms): 1,268 s on 16 vCPUs (Intel Xeon).", "search over packings with the learned potential PET-MAD-S and D3, 6 runs (60 to 90 atoms): 226 to 826 s each on 16 vCPUs (AMD EPYC, Intel Xeon)."]}